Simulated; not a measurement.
{"property": "nucleation of a metal on a surface: a small cluster, flat against heaped", "metal": "In", "atoms": 6, "substrate": "bare β-Si₃N₄(0001)", "series": ["In clusters on bare β-Si₃N₄(0001), by the number of atoms", "Clusters of 6 atoms on bare β-Si₃N₄(0001), by the metal", "Clusters of 6 In atoms, by the substrate"], "slab": "The slab was cut from the bulk crystal, with five atomic planes. Its lowest layers are held at the bulk's places, and their cut bonds are capped with H. Its top was annealed with the learned potential PET-MAD-S 1.6, and r²SCAN+rVV10 then chose among several forms. Its cell has 123 atoms. This is the cleaved face, whose threefold Si and twofold N atoms have states in the gap. The crystal's own narrow channels run straight through the slab, to its held back. So a structure in which the slab's atoms have moved far can count some of that gain as binding.", "method": "Plane-wave PAW DFT, with a dipole correction, a 2×2 k-mesh and 0.03 eV of Gaussian smearing, from which the energies are extrapolated to none. r²SCAN+rVV10 (cutoff 510 eV) chose the structures. PBEsol (510 eV) and rev-vdW-DF2 (510 eV) relaxed those again wherever they give a value, with no wider search. All are on r²SCAN+rVV10's lattice. HSE06+D3(BJ) (510 eV) gives single points on r²SCAN+rVV10's structures. In the DFT code each final energy had a search for lower electronic states with collinear spins, which doesn't try every magnetic order. There is no spin–orbit, zero-point or thermal term, and no vibrations were calculated. The free atom is in each method's lowest state, which needn't be the real atom's.", "search": "The learned potentials PET-MAD-S v1.6.0 and PET-OMat-S v1.0.0 (with D3) and a third one relaxed 570 random, grown and altered starts, and any that split or came within 4.3 Å of its periodic image was dropped. r²SCAN+rVV10 at 450 eV on a 1×1 k-mesh shifted off Γ began to relax 23 of their low structures, and went on with 5, of which 3 had the full settings. A potential also chose some of the relaxations' steps, but every structure here ends on DFT's own forces (at most 0.06 eV/Å, or 0.08 in the other relaxed methods).", "definitions": "A cluster is heaped if an atom sits on top of others, or stands over 1.2 Å above one and clearly further from the slab, so an upright one counts. Any other is called flat, and can be tilted, puckered or even three-dimensional. Either may be a saddle. One under which a bond of the slab has parted counts apart, as reacted. Reactions, alloying and defects weren't searched for. But for their difference, the energies are of the lower of flat and heaped, and a positive binding is a gain.", "known_errors": "This method missed our own marks against measurements. In r²SCAN+rVV10, dimers' binding on metals had a median error of 47% (0.09 eV; always guessing the measured median gives 34%), too strong in 6 of 14, with the right sign in 10 of 11 changes over 0.1 eV. Lone atoms' binding, nearly all on metals, had a median error of 26% (0.53 eV; always guessing the measured median gives 15%), too strong in 21 of 26, with the right sign in 48 of 62 changes over 0.1 eV. Whether the flat cluster of six is the lower gave the observed wetting in 50 of 59 pairs, and wrongly said 'wets' in 9 and 'does not wet' in 0, while guessing that metals alone are wetted gets 50. No nitride, silica or passivated face was among these. A search of twice the effort from another seed, on 25 random pairs of this sort, ended over 0.1 eV lower for 8 of 129 structures and as much higher for 1 (by at most 1.2 eV, or 11% of that one's binding against free atoms). It found 6 forms that the first hadn't, and missed 3. With a denser mesh (and a metal one layer thicker) or a wider sheet, the binding per atom of 12 clusters of four against free atoms moved by at most 0.09 eV (2%). Heaped less flat moved by at most 0.11 eV (10% of its mean size), but for one case whose new search missed the lowest heap, by 2.0 eV.", "energies_eV": {"heaped less flat, for the whole cluster (positive if flat is lower)": {"r²SCAN+rVV10": 1.11, "PBEsol": 1.09, "rev-vdW-DF2": 1.2, "HSE06+D3(BJ)": 1.27}, "binding per atom, against lone adatoms": {"r²SCAN+rVV10": 0.39, "PBEsol": 0.47, "rev-vdW-DF2": 0.33, "HSE06+D3(BJ)": 0.46}, "binding of the last atom, against a lone adatom": {"r²SCAN+rVV10": 0.93, "PBEsol": 1.08, "rev-vdW-DF2": 0.79}, "binding per atom, against free atoms": {"r²SCAN+rVV10": 3.49, "PBEsol": 3.44, "rev-vdW-DF2": 3.23, "HSE06+D3(BJ)": 3.53}, "binding against two clusters, of 4 and 2 atoms": {"r²SCAN+rVV10": 0.89, "PBEsol": 0.82, "rev-vdW-DF2": 0.74, "HSE06+D3(BJ)": 0.98}, "binding against two clusters, of 3 and 3 atoms": {"r²SCAN+rVV10": 1.91, "PBEsol": 1.92, "rev-vdW-DF2": 1.83}}, "agreement_on_the_sign": {"heaped less flat, for the whole cluster (positive if flat is lower)": "all 4 methods agree", "binding per atom, against lone adatoms": "all 4 methods agree"}, "structures_in_r²SCAN+rVV10": {"surface_cell_ang": [[13.16, 0.0], [-6.58, 11.4]], "flat": {"shape": "planar", "raised_atoms": 0, "distances_between_neighbours_ang": [2.87, 2.89, 3.14, 3.36, 3.49], "each_atom's_nearest_in_the_slab_ang": ["N 2.21", "N 2.24", "N 2.28", "N 2.28", "N 2.36, N 2.66, Si 2.66", "N 2.47, N 2.49, Si 2.66"], "heights_over_the_clean_slab's_highest_atom_but_H_ang": [1.3, 1.37, 1.26, 1.51, 1.18, 1.16], "largest_move_of_a_slab_atom_but_H_ang": 0.39, "bader_charge_e": 3.4, "atoms'_Hirshfeld_moments_muB": [0.0, 0.0, 0.0, 0.0, 0.0, 0.0], "moment_of_the_cell_muB": 0.0, "highest_filled_and_lowest_empty_level_on_the_mesh_from_the_vacuum_eV": [-4.27, -3.28], "binding_within_the_cluster_lifted_off_and_frozen_eV": 5.92, "binding_of_that_frozen_cluster_to_the_slab_eV": 15.03, "distance_to_its_periodic_image_ang": 5.5, "atoms_from_its_middle_ang": ["In 2.52 0.02 0.00", "In -1.97 1.64 0.07", "In -1.66 -4.40 -0.04", "In -0.64 -1.44 0.21", "In -3.64 3.99 -0.11", "In 5.39 0.20 -0.13"], "nearest_slab_atoms_ang": ["N 2.01 -1.45 -1.57", "N -0.44 1.98 -1.53", "N -2.10 -1.68 -1.52", "N -0.44 -5.67 -1.50", "N -4.60 2.38 -1.54", "N 4.37 1.95 -1.56", "N 6.11 -1.76 -1.50", "Si -2.88 -0.17 -1.54", "Si 1.21 1.73 -1.48", "N -2.21 5.75 -1.50", "Si -5.34 5.52 -1.46", "Si 0.93 -2.78 -1.47", "Si 7.52 1.07 -1.48", "N -2.39 -4.19 -2.83", "Si -4.16 3.17 -2.98", "Si 2.43 -0.62 -2.98", "Si 4.88 1.18 -3.01", "N 4.17 -0.40 -2.94", "N -2.42 3.39 -2.91", "Si -1.37 2.00 -2.97", "Si -1.35 -5.60 -2.93", "N 6.59 1.00 -3.00", "N -4.84 4.77 -2.99", "N 1.75 0.99 -3.00", "N -2.44 0.64 -3.04", "N -4.60 -5.20 -1.50"]}, "heaped": {"shape": "three-dimensional", "raised_atoms": 1, "distances_between_neighbours_ang": [2.83, 2.86, 2.93, 2.94, 3.09], "each_atom's_nearest_in_the_slab_ang": ["N 2.46, N 2.47, Si 2.64", "Si 3.47", "N 2.37, N 2.63, Si 2.65", "N 2.25", "N 2.22", "N 2.14"], "heights_over_the_clean_slab's_highest_atom_but_H_ang": [1.13, 2.89, 1.17, 1.38, 1.36, 1.43], "largest_move_of_a_slab_atom_but_H_ang": 0.38, "bader_charge_e": 2.95, "atoms'_Hirshfeld_moments_muB": [0.0, 0.4, 0.1, 0.1, 0.2, 0.3], "moment_of_the_cell_muB": 2.0, "highest_filled_and_lowest_empty_level_on_the_mesh_from_the_vacuum_eV": [-4.38, -3.84], "binding_within_the_cluster_lifted_off_and_frozen_eV": 6.97, "binding_of_that_frozen_cluster_to_the_slab_eV": 12.86, "distance_to_its_periodic_image_ang": 5.6, "atoms_from_its_middle_ang": ["In -3.03 -4.20 -0.43", "In -0.17 0.22 1.33", "In 4.86 1.77 -0.39", "In 2.03 1.44 -0.18", "In -1.87 -1.63 -0.20", "In -1.83 2.39 -0.13"], "nearest_slab_atoms_ang": ["N -0.93 3.35 -1.82", "N -2.75 -0.41 -1.83", "N 1.46 -0.01 -1.80", "N 3.86 3.38 -1.81", "N -1.00 -4.16 -1.82", "N -5.07 -3.83 -1.78", "N 5.57 -0.35 -1.77", "Si -3.34 -6.46 -1.75", "Si -3.43 1.14 -1.84", "Si 7.00 2.51 -1.76", "Si 0.76 3.16 -1.78", "Si 0.39 -1.30 -1.74", "Si 4.32 2.61 -3.25", "Si -1.91 -4.22 -3.27", "N -2.94 -2.81 -3.20", "Si -2.25 -1.20 -3.25", "Si 1.91 0.79 -3.24", "N 3.64 1.01 -3.20", "N 6.05 2.39 -3.26", "N -2.93 -5.61 -3.26", "Si -1.91 3.41 -3.22", "N 1.24 2.39 -3.28", "N -0.52 -1.40 -3.25", "N -2.95 2.01 -3.27"]}}, "states_in_HSE06+D3(BJ)": {"flat": {"moment_of_the_cell_muB": 0.0, "highest_filled_and_lowest_empty_level_on_the_mesh_from_the_vacuum_eV": [-4.36, -3.01]}, "heaped": {"moment_of_the_cell_muB": 2.0, "highest_filled_and_lowest_empty_level_on_the_mesh_from_the_vacuum_eV": [-4.47, -3.66]}, "clean slab": {"band_edges_from_the_vacuum_on_a_3x3_mesh_through_Gamma_eV": [-6.75, -3.02]}, "D3's_part_of_heaped_less_flat_which_can_jump_with_coordination_eV": 0.16}, "lone_adatom": {"binding_against_the_free_atom_eV": {"r²SCAN+rVV10": 3.1, "PBEsol": 2.97, "rev-vdW-DF2": 2.89, "HSE06+D3(BJ)": 3.07}, "in_r²SCAN+rVV10": {"each_atom's_nearest_in_the_slab_ang": ["N 2.51, N 2.64, Si 2.79"], "heights_over_the_clean_slab's_highest_atom_but_H_ang": [1.33], "largest_move_of_a_slab_atom_but_H_ang": 0.33, "bader_charge_e": 0.64, "atoms'_Hirshfeld_moments_muB": [0.4], "moment_of_the_cell_muB": 1.0, "highest_filled_and_lowest_empty_level_on_the_mesh_from_the_vacuum_eV": [-5.09, -3.7]}}, "free_atom's_unpaired_electrons": {"r²SCAN+rVV10": 1.0, "PBEsol": 1.0, "rev-vdW-DF2": 1.0, "HSE06+D3(BJ)": 1.0}, "clean_slab_in_r²SCAN+rVV10": {"band_edges_from_the_vacuum_on_a_3x3_mesh_through_Gamma_eV": [-6.19, -3.34]}, "other_runs": "Those of the lone adatom, the clean slab and the other references are in this pair's record of two atoms, and each smaller cluster's in its own.", "run_times": ["relaxations with a learned potential, and not DFT, 5 runs (129 atoms): 1 to 28 s each on one shared H100.", "search for a cluster's structures on the learned potential PET-MAD-S v1.6.0 (129 atoms): 1,159 s on 8 vCPUs (Intel Xeon).", "search for a cluster's structures on the learned potential PET-OMat-S v1.0.0 (129 atoms): 1,039 s on 8 vCPUs (AMD EPYC).", "r²SCAN+rVV10 points of a first look at a cluster, in the DFT code, 10 runs (129 atoms): 83 to 402 s each on 8 vCPUs (AMD EPYC, Intel Xeon).", "r²SCAN+rVV10 points of a first look at a cluster (first steps chosen on PET-OMat-S v1.0.0, corrected to them), in the DFT code, 6 runs (129 atoms): 114 to 435 s each on 8 vCPUs (AMD EPYC, Intel Xeon).", "r²SCAN+rVV10 points of a first look at a cluster (first steps chosen on PET-MAD-S v1.6.0, corrected to them), in the DFT code, 7 runs (129 atoms): 154 to 256 s each on 8 vCPUs (AMD EPYC, AMD EPYC 9755, Intel Xeon).", "r²SCAN+rVV10 points that relax a cluster (first steps chosen on PET-MAD-S v1.6.0, corrected to them), in the DFT code (129 atoms): 41 s on 8 vCPUs (AMD EPYC).", "r²SCAN+rVV10 points that relax a cluster (first steps chosen on PET-OMat-S v1.0.0, corrected to them), in the DFT code, 2 runs (129 atoms): 129 to 249 s each on 8 vCPUs (AMD EPYC).", "r²SCAN+rVV10 points that relax a cluster, in the DFT code, 2 runs (129 atoms): 59 to 386 s each on 8 vCPUs (Intel Xeon).", "r²SCAN+rVV10 points that relax a cluster, with the search for lower states (first steps chosen on PET-MAD-S v1.6.0, corrected to them), in the DFT code (129 atoms): 228 s on 16 vCPUs (AMD EPYC).", "r²SCAN+rVV10 points that relax a cluster, with the search for lower states (first steps chosen on PET-OMat-S v1.0.0, corrected to them), in the DFT code (129 atoms): 772 s on 16 vCPUs (Intel Xeon).", "r²SCAN+rVV10 points that relax a cluster, with the search for lower states, in the DFT code (129 atoms): 196 s on 16 vCPUs (AMD EPYC).", "PBEsol points that relax a cluster, with the search for lower states (first steps chosen on PET-MAD-S v1.6.0, corrected to them), in the DFT code (129 atoms): 471 s on 16 vCPUs (Intel Xeon).", "rev-vdW-DF2 points that relax a cluster, with the search for lower states (first steps chosen on PET-MAD-S v1.6.0, corrected to them), in the DFT code (129 atoms): 216 s on 16 vCPUs (AMD EPYC).", "HSE06+D3(BJ) single point of a cluster on its slab, with the search for lower states, in the DFT code, 2 runs (129 atoms): 45 to 84 s each on one H100.", "r²SCAN+rVV10 single points of a cluster lifted off its slab, with the search for lower states, in the DFT code, 2 runs (6 atoms): 385 to 781 s each on 8 vCPUs (AMD EPYC, Intel Xeon).", "PBEsol points that relax a cluster, with the search for lower states (first steps chosen on PET-OMat-S v1.0.0, corrected to them), in the DFT code (129 atoms): 334 s on 16 vCPUs (Intel Xeon).", "rev-vdW-DF2 points that relax a cluster, with the search for lower states (first steps chosen on PET-OMat-S v1.0.0, corrected to them), in the DFT code (129 atoms): 762 s on 16 vCPUs (Intel Xeon)."]}